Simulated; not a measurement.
{"title": "Electromigration barriers: the Y vacancy in Al2Y", "crystal": {"formula": "Al2Y", "structure": "C15", "space group": "Fd-3m (227)", "r²SCAN conventional cell's edges in Å, and its angles": [7.855, 7.855, 7.855, 90.0, 90.0, 90.0]}, "method": "Plane-wave PAW DFT in our DFT code, in a periodic cell of 96 sites, at the perfect crystal's lattice at 0 K, with no spin–orbit coupling or zero-point energy. The learned potential PET-MAD proposed the starting structures, and gives none of the values. Structures and vibrations are r²SCAN's, without spin, with 0.25 eV of Gaussian smearing and k-points about 0.23 Å⁻¹ apart. Energies are single points on an interpolated mesh that is three times as fine, extrapolated from 0.15 eV of smearing to none, each with a search for lower electronic and magnetic states at 0.40 Å⁻¹. PBEsol and RPBE take those structures, scaled to their own volumes of the crystal. The smooth cutoff's middle is 360 eV in r²SCAN and 360 eV in the others. Each energy is corrected to zero pressure, by r²SCAN's stress and bulk modulus.", "lab_check": "This method missed its lab check. The main method differed from the measured values of 12 energies of vacancies' formation and migration by 12% on average; 5 elements' activation energies of self-diffusion by 3% on average; 5 elements' diffusion coefficients at high temperatures by a factor of 6.9 on average (all too low); 7 tracers' activation energies in compounds by 27% on average (5 too high); and 4 tracers' diffusion coefficients in compounds by a factor of 110 on average (all too low). Those are in Al, Co, Cu, Mo, MoSi2, Ni2Si, Ni3Al, NiAl, TiAl and W, and we found no firm value for Ru, Rh or Ir. Only the compounds' tracers were outside our limits. Compounds were taken as exactly stoichiometric, though a slight excess of one element can move their energies by more than these misses.", "our_tests": "In r²SCAN, in five or six crystals of high symmetry, cells of over twice the size moved 24 single defects' formation energies by 2% on average (0.13 eV at most), and 10 vacancies' barriers by 2% (0.08 eV). One of those cells' 9 searches for an interstitial missed its lowest form, by 0.2 eV. Denser k-points moved such energies by under 1% on average, and prefactors by up to threefold. A second search, on another potential, repeated 20 of 20 defects' barriers, and VASP's single points differed on 13 by under 1% on average (0.04 eV at most). A search can still miss a lower form or route. ", "about": "As this defect travels it carries 1 Y atom the other way. A migration barrier is the highest saddle of the lowest route found on which the defect advances without end, over the lowest form that has the same atoms, which needn't lie on that route. How much it carries depends on its number too, so the activation energy adds its formation energy, with atoms taken from or given to the bulk. That is an effective energy at 300 °C, with the chemical potentials that the bulk's single defects set at the exact composition. Rates are from classical harmonic transition-state theory, with the forms in equilibrium with each other, and are poor for barriers under about 0.15 eV. All methods use r²SCAN's vibrations of all the free atoms, in which any mode under 1.0 THz counts as that, but for a saddle's unstable one. Diffusion is that of a walk on the listed hops. A hop with no prefactor of its own takes that of r²SCAN's limiting one, and a form with no vibrations of its own takes the entropy of r²SCAN's lowest. The walk's count of parallel paths can be threefold off. The temperatures stand for a working chip, an accelerated test and the hottest step in making its wiring, at zero pressure. The current's force isn't calculated here. Lengths are in Å, volumes in Å³, charges in e and moments in μB. Bader charges are rough, and are left out where the program found their basins unstable.", "search": {"about": "The potential tried hops of near atoms of either element into an empty site, and of two in a chain where one alone fell back. The defect had to stay within about 5 Å across, with at most three further misplaced atoms or empty sites. It sought no saddle over 7 eV. r²SCAN screened the likely hops by single points, and refined the lowest routes by climbing-image elastic bands.", "on the potential": {"forms": 4, "elastic bands": 2}, "in r²SCAN": {"single points": 2, "relaxations": 1, "elastic bands": 1}}, "effective formation energy of its lowest form, eV": {"r²SCAN": 1.68, "PBEsol": 1.9, "RPBE": 1.59, "spread": "0.32 eV, or 18% of their mean size"}, "supercell": [[7.8549, 7.8549, 7.8549], [-7.8549, 7.8549, 7.8549], [7.8549, -7.8549, 7.8549]], "perfect crystal, in r²SCAN": {"Al": {"mean Bader charge": -0.69, "mean Bader volume": 21.7}, "Y": {"mean Bader charge": 1.39, "mean Bader volume": 17.1}}, "forms, with energies over each method's lowest": [{"form": 1, "energy, eV": {"r²SCAN": 0.0, "PBEsol": 0.0, "RPBE": 0.0}, "in r²SCAN": {"parts": [{"part": "Y vacancy", "neighbours": {"Y": "4 at 3.15", "Al": "12 at 3.32"}, "neighbours in the perfect cell": {"Al": "12 at 3.26", "Y": "4 at 3.40"}, "neighbours' mean Bader charges": {"Y": 1.44, "Al": -0.7}}], "structure": {"elements, in order": "Al64Y31", "positions": [[10.8327, -2.8962, 10.8325], [2.9779, 2.978, 4.9589], [-2.8962, 10.8325, 10.8326], [4.9358, 4.9358, 4.9358], [6.8914, 4.9363, 6.8912], [6.8733, 2.9532, 8.8377], [0.983, 10.8081, 14.7281], [8.8377, 4.9193, 8.8377], [6.8735, 0.9744, 10.7993], [6.8912, -1.0085, 12.7459], [8.8374, -0.9923, 10.7995], [8.8379, 0.9742, 12.7637], [2.9448, -2.9356, 2.9451], [10.7995, 2.9531, 12.7639], [-2.9458, 2.9531, 10.7996], [4.8911, -2.9187, 4.8911], [6.8465, -2.919, 6.8466], [6.8236, -4.8773, 8.8042], [0.9496, 2.9775, 14.6787], [8.8046, -2.8961, 8.8044], [10.8081, 0.9829, 14.7282], [2.953, 6.8734, 8.8377], [4.9359, 6.891, 6.8912], [4.9195, 8.8372, 8.8376], [2.9443, 4.9089, 10.8082], [2.9448, 2.9447, 12.7743], [4.9089, 2.9446, 10.8079], [4.891, 4.8911, 12.7909], [-1.0312, 0.9495, 2.9778], [6.8464, 6.8466, 12.7907], [0.9497, -1.0315, 2.978], [0.9497, 0.9496, 4.9587], [6.8462, 4.8909, 14.746], [6.8628, 2.9446, 16.6922], [8.8292, 2.9445, 14.7282], [8.8291, 4.9088, 16.6927], [2.9447, 0.9828, 6.8629], [2.9444, -0.9813, 8.8291], [4.8911, -0.9634, 6.846], [4.9089, 0.983, 8.8291], [-0.992, 8.8375, 10.7998], [-1.0086, 6.8914, 12.746], [0.9743, 6.8735, 10.7994], [0.9744, 8.8379, 12.7637], [2.9532, -2.946, 10.7991], [2.9533, 10.7993, 12.7636], [-2.9351, 2.9448, 2.9445], [-2.9189, 4.8912, 4.8909], [2.9445, 8.8293, 14.7283], [2.9448, 6.8628, 16.6922], [4.8912, 6.8465, 14.7461], [4.9089, 8.8292, 16.6928], [-0.9638, 4.8913, 6.8464], [-0.9815, 2.9446, 8.8291], [0.9825, 2.945, 6.8626], [0.9828, 4.9091, 8.8291], [-0.9815, 0.983, 10.8081], [6.8913, 6.8912, 20.6459], [0.9827, -0.9816, 10.8078], [0.9827, 0.9823, 12.7744], [2.9781, 0.9493, 14.6782], [-4.8766, 6.8229, 8.8044], [-2.9191, 6.8463, 6.8463], [-2.8961, 8.8042, 8.8046], [0.1448, 0.1433, 0.1443], [5.8732, 1.9646, 5.8732], [3.7835, 0.1441, 3.7838], [5.9091, -1.9815, 9.818], [3.9092, -3.9125, 7.8396], [9.8187, 1.9636, 9.8187], [7.8398, 0.0185, 7.8398], [5.9094, -5.8911, 5.9095], [11.7973, 0.0183, 11.7972], [1.9637, 5.8733, 5.8731], [0.1445, 3.7829, 3.7824], [1.9633, 1.9639, 9.8185], [-0.0151, -0.0149, 7.8728], [5.9088, 5.9091, 9.8188], [3.9423, 3.9424, 7.8732], [5.8734, 1.9633, 13.7638], [3.9424, -0.0149, 11.7637], [1.9634, -1.9457, 5.8734], [7.84, 3.9094, 11.7972], [-1.9814, 5.9092, 9.8185], [-3.9125, 3.9091, 7.8401], [1.9639, 9.8186, 9.8185], [0.0181, 7.84, 7.8401], [1.9634, 5.8732, 13.7642], [-0.015, 3.9423, 11.7644], [-1.9458, 1.9639, 5.8731], [3.9093, 7.8399, 11.7973], [5.8729, 5.8732, 17.6738], [3.7833, 3.7826, 15.8538], [-5.8905, 5.9088, 5.9085], [0.0182, 11.7972, 11.7971]]}}}], "hops, with energies likewise": [{"hop": 1, "from form": 1, "to form": 1, "moves": ["Y goes 2.9 Å along about ⟨111⟩, from Y's site to Y's site"], "saddle, eV": {"r²SCAN": 0.66, "PBEsol": 0.67, "RPBE": 0.58}, "r²SCAN Vineyard prefactor from form 1, THz": 1.8}], "directions": {"in any direction": {"the hops in one period of r²SCAN's route, each in some orientation and sense": [1, 1], "limiting hop": {"r²SCAN": 1, "PBEsol": 1, "RPBE": 1}, "migration barrier, eV": {"r²SCAN": 0.66, "PBEsol": 0.67, "RPBE": 0.58, "spread": "0.09 eV, or 14% of their mean size"}, "activation energy, with its formation, eV": {"r²SCAN": 2.34, "PBEsol": 2.57, "RPBE": 2.17, "spread": "0.41 eV, or 17% of their mean size"}, "r²SCAN migration volume": 4.2, "rates": {"r²SCAN unstable mode, i THz": 1.7, "r²SCAN Vineyard prefactor from form 1, in the fixed cell, THz": 1.8, "prefactor with thermal expansion, as used, THz": 4.7, "log10 of the passages over one such saddle each way, per second, over the number of defects in the lowest form": {"100 °C": {"r²SCAN": 3.7, "PBEsol": 3.6, "RPBE": 4.8, "spread": 1.2}, "300 °C": {"r²SCAN": 6.9, "PBEsol": 6.8, "RPBE": 7.6, "spread": 0.8}, "400 °C": {"r²SCAN": 7.7, "PBEsol": 7.7, "RPBE": 8.3, "spread": 0.6}}}, "log10 of the defect's own diffusion coefficient at 300 °C, in cm²/s": {"r²SCAN": -8.3, "PBEsol": -8.3, "RPBE": -7.5}, "limiting saddle, in r²SCAN": {"moving atoms": [{"element": "Y", "off the straight line": 0.0, "neighbours": {"Al": "6 at 2.97"}, "Bader charge": 1.4, "Bader volume": 19.6}], "structure": {"elements, in order": "Al64Y31", "positions": [[10.8166, -2.9225, 10.8166], [2.9618, 2.9617, 4.9324], [-2.9225, 10.8166, 10.8166], [4.9093, 4.9093, 4.9093], [6.8569, 4.8862, 6.8569], [6.8788, 2.9628, 8.8358], [0.9809, 10.8177, 14.7336], [8.8512, 4.9233, 8.8511], [6.876, 0.9819, 10.7975], [6.8889, -1.0051, 12.7494], [8.8377, -0.9991, 10.7946], [8.8484, 0.9703, 12.7641], [2.9726, -2.9847, 2.9725], [10.8237, 2.9297, 12.7789], [-2.9308, 2.9297, 10.8237], [4.9093, -2.9456, 4.9093], [6.8461, -2.9064, 6.846], [6.7363, -4.7726, 8.8367], [0.9819, 3.0823, 14.5911], [8.8224, -2.9596, 8.8223], [10.8177, 0.9809, 14.7337], [2.9628, 6.8788, 8.8358], [4.8862, 6.8569, 6.8568], [4.9233, 8.8511, 8.8511], [2.9689, 4.9241, 10.7846], [2.9726, 2.9726, 12.725], [4.9241, 2.9688, 10.7845], [4.9093, 4.9093, 12.7641], [-1.1186, 0.9819, 3.0823], [6.8461, 6.846, 12.8033], [0.9819, -1.1186, 3.0822], [0.9675, 0.9675, 4.8953], [6.8498, 4.8945, 14.7437], [6.8558, 2.9398, 16.6925], [8.8368, 2.9427, 14.7308], [8.8251, 4.9093, 16.7032], [2.9398, 0.9828, 6.8558], [2.9427, -0.9789, 8.8367], [4.8946, -0.966, 6.8497], [4.9093, 0.9935, 8.8251], [-0.999, 8.8377, 10.7946], [-1.0051, 6.8889, 12.7494], [0.9819, 6.8759, 10.7975], [0.9703, 8.8484, 12.7641], [2.9297, -2.9308, 10.8237], [2.9297, 10.8237, 12.7789], [-2.9847, 2.9726, 2.9725], [-2.9456, 4.9093, 4.9093], [2.9427, 8.8367, 14.7308], [2.9398, 6.8558, 16.6925], [4.8946, 6.8498, 14.7437], [4.9093, 8.8251, 16.7032], [-0.966, 4.8946, 6.8498], [-0.9789, 2.9427, 8.8367], [0.9828, 2.9398, 6.8558], [0.9935, 4.9093, 8.8251], [-0.9761, 0.9809, 10.8176], [6.8569, 6.8569, 20.5959], [0.9809, -0.9761, 10.8176], [0.9962, 0.9963, 12.7781], [3.0823, 0.9819, 14.5911], [-4.7726, 6.7363, 8.8367], [-2.9064, 6.8461, 6.846], [-2.9596, 8.8224, 8.8223], [0.9819, 0.9819, 0.9819], [5.8623, 1.9524, 5.8623], [3.8057, 0.0942, 3.8057], [5.885, -1.9505, 9.8284], [3.9142, -3.9213, 7.845], [9.8277, 1.9457, 9.8277], [7.8458, 0.018, 7.8458], [6.0129, -5.9853, 6.0129], [11.8112, 0.0113, 11.8111], [1.9525, 5.8623, 5.8623], [0.0942, 3.8057, 3.8057], [1.9728, 1.9728, 9.8006], [-0.0091, -0.0091, 7.8728], [6.0129, 6.0129, 9.7244], [3.9563, 3.9563, 7.8661], [5.9044, 1.9735, 13.7399], [3.9336, -0.0098, 11.7691], [1.9736, -1.9698, 5.9044], [7.8451, 3.9142, 11.7884], [-1.9505, 5.885, 9.8284], [-3.9213, 3.9142, 7.845], [1.9457, 9.8277, 9.8277], [0.018, 7.8458, 7.8458], [1.9736, 5.9044, 13.7399], [-0.0098, 3.9336, 11.769], [-1.9698, 1.9736, 5.9044], [3.9142, 7.845, 11.7884], [5.8623, 5.8623, 17.6622], [3.8057, 3.8057, 15.8039], [-5.9853, 6.0129, 6.0129], [0.0113, 11.8112, 11.8111]]}}}}, "for reference, copper's vacancy, calculated alike": {"migration barrier, eV": {"r²SCAN": 0.81, "PBEsol": 0.82, "RPBE": 0.69}, "activation energy, with its formation, eV": {"r²SCAN": 1.96, "PBEsol": 2.07, "RPBE": 1.68}}, "run_times": ["r²SCAN relaxation of the crystal, and its stresses in each functional, in our DFT code (6 atoms): 37 s on 16 vCPUs (AMD EPYC).", "r²SCAN relaxation in our DFT code (96 atoms): 11 s on 16 vCPUs (AMD EPYC).", "r²SCAN single point, with a search for lower electronic states, in our DFT code (96 atoms): 258 s on 16 vCPUs (AMD EPYC).", "PBEsol single point, with a search for lower electronic states, in our DFT code (96 atoms): 77 s on 16 vCPUs (AMD EPYC).", "RPBE single point, with a search for lower electronic states, in our DFT code (96 atoms): 100 s on 16 vCPUs (AMD EPYC).", "r²SCAN vibrations in our DFT code, 4 runs (95 to 96 atoms): 9 to 33 s each on one H200.", "search for forms and paths on a learned potential (95 atoms): 98 s on 16 vCPUs (AMD EPYC).", "r²SCAN single points on proposed structures in our DFT code (95 atoms): 46 s on 16 vCPUs (AMD EPYC).", "r²SCAN relaxation in our DFT code (95 atoms): 7 s on one H200.", "r²SCAN climbing-image elastic band in our DFT code (95 atoms): 12 s on one H200.", "r²SCAN single point, with a search for lower electronic states, in our DFT code, 2 runs (95 atoms): 13 to 16 s each on one H200.", "PBEsol single point, with a search for lower electronic states, in our DFT code, 2 runs (95 atoms): 10 to 12 s each on one H200.", "RPBE single point, with a search for lower electronic states, in our DFT code, 2 runs (95 atoms): 11 s each on one H200."]}